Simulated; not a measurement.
{"formula": "BeAt2O6", "space_group": "P2_1", "property": "orbital make-up of the electronic states", "method": {"name": "r²SCAN, with Löwdin's projections of the states", "program": "our DFT code", "known_error": "In our tests on 61 crystals, our DFT code and VASP agreed within 0.05 eV on a centre and 1 point on a share nine times in ten, but another choice of orbitals often changes a share by 10 to 60% of itself, and typically moves a centre by 0.1 eV, or by 0.3 for an early metal's d and 0.7 for a metal's p."}, "notes": ["Our DFT code projects the states on free atoms' orbitals, made orthogonal by Löwdin's method, and our own script averages over energy, so counts and shares are approximate.", "A shell's centre is the mean energy of the middle 80% of its filled states, over all its element's atoms, and its marks are the means around their 10% and 90% points. Its count includes its share of the bonds, so a formally empty shell has one too.", "What a shell has below the lowest energy that is counted, as in the 2s bands of N, O and F, is left out, so its count can be short.", "Energies are from the valence-band top, and states are counted down to −12 eV. A shell may have gaps between its marks, so its centre is a mean and needn't be a level. Weight in a distant band can pull a mark far out, and the centre too.", "The shares of the highest filled and the lowest empty state are means over any states that are degenerate with them. Those within 0.3 eV can differ, since a flatter band nearby can outweigh that state.", "The rest of the states lies in shells that aren't named, such as most elements' outer s, or in no orbital, as between the atoms.", "These states are calculated without spin–orbit coupling, which would split At 6p.", "The remaining notes are on the crystal's structure and ground state.", "Nearly all the compounds of At from which the hull is built are copies of like elements' compounds, so a missing competing phase is likelier than usual.", "Spin–orbit coupling, left out unless a result names it, is strong in At. In our r²SCAN tests it raised four astatides' formation energies by 0.2 eV per At atom, lowered KAtF₄'s by as much, and narrowed the astatides' gaps by up to 0.9 eV.", "The gap in r²SCAN is typically 20 to 30% too narrow, by our tests.", "With spin–orbit coupling a gap in r²SCAN is usually too narrow, so it needn't be nearer the real one than the gap without."], "caution": "The crystal's structure or ground state is in some doubt; see the notes after the results.", "values": {"filled_shells": {"At 6p": {"electrons_per_atom": 2.0, "centre_eV": -4.94, "lower_mark_eV": -6.3, "upper_mark_eV": -2.2}, "O 2p": {"electrons_per_atom": 4.9, "centre_eV": -2.2, "lower_mark_eV": -5.5, "upper_mark_eV": -0.5}}, "shares_within_0.3_eV_of_the_valence_band_top_percent": {"O 2p": 91, "At 6p": 2, "the rest": 7}, "shares_within_0.3_eV_of_the_conduction_band_bottom_percent": {"At 6p": 59, "O 2p": 24, "the rest": 17}, "shares_of_the_highest_filled_state_percent": {"O 2p": 85, "At 6p": 4, "the rest": 11}, "shares_of_the_lowest_empty_state_percent": {"At 6p": 59, "O 2p": 23, "the rest": 18}}, "structure": {"cell": {"a": 5.019, "b": 5.091, "c": 9.719, "beta": 96.32}, "sites": [["Be", "2a", 0.1494, 0, 0.2267], ["At", "2a", 0.2428, 0.9706, 0.9085], ["At", "2a", 0.2731, 0.4461, 0.5899], ["O", "2a", -0.0005, 0.1782, 0.3367], ["O", "2a", 0.0512, 0.233, 0.7771], ["O", "2a", 0.1012, 0.1289, 0.0697], ["O", "2a", 0.3404, 0.731, 0.4646], ["O", "2a", 0.4199, 0.6562, 0.0648], ["O", "2a", 0.4694, 0.0591, 0.26]], "relaxed_in": "r²SCAN", "starting_structure": "a guess, made by putting other elements into another crystal's structure, with its cell estimated from like compounds, by learned potentials and a fit to DFT's volumes"}, "ground_state": {"method": "r²SCAN", "program": "our DFT code", "energy_above_hull_meV_per_atom": 82, "magnetic_order": "none"}, "notes_on_the_results": {"notes": ["The remaining notes are on the crystal's structure and ground state.", "The crystal's relaxation moved far from the starting structure."]}, "run_times": {"this_property": ["Our DFT code, r²SCAN single point with density of states (18 atoms, 75 k-points, 726-point k-mesh for the density of states): 1.7 min on 16 vCPUs (Intel Xeon)."]}}